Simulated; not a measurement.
{"material": "P2₁/m HfS₃(001) on Cmc2₁ Zn₂PN₃(100)", "family": "junctions of semiconductors and insulators", "design": {"substrate": "Zn2PN3", "film": "HfS3", "fit": 1}, "method": "One abrupt interface between two stoichiometric slabs in vacuum, at 0 K, with the film strained to the substrate. Indices are on the axes of each space group's standard setting. Each crystal was relaxed beforehand in r²SCAN+rVV10 in VASP. The learned potential PET-MAD ranked its faces and endings, and with D3 chose the arrangement, and but for magnetic metals and some other magnets set the film's thinning and inner displacements and each slab's far face, which DFT holds as they are. r²SCAN+rVV10 in our DFT code (PAW, 480 eV, dipole correction) relaxed up to 6 Å on each side of the interface, and the same atoms of each slab alone, for up to three pairs of endings. The values are those of the pair with the highest work of separation less the cost of its two cuts, which is the potential's less what the bare slabs gain in DFT. Band edges are those of the unstrained bulk crystals in HSE06, plus any spin–orbit shift from r²SCAN in VASP, lined up by the atoms' potentials in each slab's middle, and followed to the interface along any field there.", "check_against_measurements": {"summary": "The valence offsets were compared with published measurements on 103 pairs, whatever face was measured, and the conduction offsets on 40, many of them derived from measured gaps. They were 0.91 and 0.93 eV off (root mean square). Half of the valence offsets were within 0.38 eV, but 19 missed by over 1 eV, and the worst by 3.9 eV. Sorted afterwards, those with a face that is said to be made neutral by a partly filled plane, or with a warning of a field, did no better than predicting no change, and those with a gap of over 6 eV were about 1.2 eV off. The work and the dipole are unchecked. About a fifth of the library was added after this comparison: most of its magnets, ordered alloys and semimetals, every crystal of over 24 atoms, and those with Pr, Nd or a noble gas.", "properties": {"valence offset": {"bar": "missed, with a mean error in a change of 0.92 eV, against a bar of 0.35 and 1.76 for predicting no change", "least_change_taken_as_resolved": "0.95 eV"}, "conduction offset": {"bar": "missed, with a mean error in a change of 0.70 eV, against a bar of 0.35 and 1.42 for predicting no change", "least_change_taken_as_resolved": "0.95 eV"}}}, "warnings": ["Nothing tests how far the two crystals would react in time, or whether this interface could be grown. Other faces, endings or oxygen contents can give very different values."], "substrate": {"formula": "Zn2PN3", "space_group": "Cmc2_1", "lattice_lengths_A": [9.309, 5.438, 4.92], "face": "(100)", "cells_in_the_ending": 1, "outer_planes_before_relaxing": "Zn₂N₂, P₂N₂ at 1.5 Å, Zn₂N₂ at 3.0 Å", "on_the_relaxed_bare_face": "each element's outermost atom lies at a depth of 0.0 Å for N, 0.1 Å for Zn and 1.3 Å for P", "hse06_gap_eV": 4.21, "r2scan_rvv10_gap_without_spin_orbit_coupling_eV": 3.13, "spin_orbit_coupling_included": true, "bare_ionisation_energy_eV": 6.08, "bare_electron_affinity_eV": 1.87}, "film": {"formula": "HfS3", "space_group": "P2_1/m", "lattice_lengths_A": [5.096, 3.591, 8.996], "face": "(001)", "cells_in_the_ending": 1, "outer_planes_before_relaxing": "S₂, Hf at 1.6 Å, S at 2.5 Å", "on_the_relaxed_bare_face": "each element's outermost atom lies at a depth of 0.0 Å for S and 1.5 Å for Hf", "note": "The lattice lengths are the unstrained crystal's, and the bare levels the strained film's.", "hse06_gap_eV": 1.94, "r2scan_rvv10_gap_without_spin_orbit_coupling_eV": 1.41, "spin_orbit_coupling_included": true, "bare_ionisation_energy_eV": 6.53, "bare_electron_affinity_eV": 4.59}, "fit": "3 cells of HfS₃(001) on 2 of Zn₂PN₃(100), with [100] along [001], in 53.5 Å² and 168 atoms; the film is strained by +1.0% and −3.5% in the plane and +0.5% along its normal", "values": {"valence_offset_eV": -1.06, "conduction_offset_eV": -3.33, "work_of_separation_J_per_m2": 0.46, "shortest_distance_across_A": 2.72, "interface_dipole_eV": -0.62, "alignment": "staggered (type II), with the lower conduction edge in HfS₃ and the higher valence edge in Zn₂PN₃"}, "standard_errors": {}, "definitions": {"valence_offset_eV": "The film's valence edge less the substrate's.", "conduction_offset_eV": "The film's conduction edge less the substrate's.", "work_of_separation_J_per_m2": "The energy to part the interface into two relaxed slabs, with the film still strained.", "shortest_distance_across_A": "The shortest distance between an atom of the substrate and one of the film.", "interface_dipole_eV": "How far joining raises the film's levels against the substrate's, from where a common vacuum level puts them."}, "search": ["the learned potential PET-MAD, with D3's dispersion, relaxed 32 placings, and has a work of separation of 0.65 J/m² for this one", "Zn₂PN₃ ends, before relaxing and in one cell of its face, in Zn₂N₂, P₂N₂ at 1.5 Å, Zn₂N₂ at 3.0 Å", "HfS₃ ends, before relaxing and in one cell of its face, in S₂, Hf at 1.6 Å, S at 2.5 Å"], "other_endings": [], "bonding": "shortest distance across 2.72 Å (S–Zn, the film's atom first); contacts within 1.17 times their covalent radii and 0.7 Å of both atoms' shortest: none", "structure": {"cell_A": [[4.92, 0.0, 0.0], [0.0, 10.876, 0.0], [0.0, 0.0, 57.6]], "symbols": "Zn Zn N N P P N N N N Zn Zn Zn Zn N N P P N N N N Zn Zn Zn Zn N N P P N N N N Zn Zn Zn Zn N N P P N N N N Zn Zn Zn Zn N N P P N N N N Zn Zn Zn Zn N N P P N N N N Zn Zn Zn Zn N N P P N N N N Zn Zn Zn Zn N N P P N N N N Zn Zn S S Hf S S Hf S S S S Hf S S Hf S S S S Hf S S Hf S S S S Hf S S Hf S S S S Hf S S Hf S S S S Hf S S Hf S S S S Hf S S Hf S S S S Hf S S Hf S S S S Hf S S Hf S S", "substrate_atoms": 96, "positions_from_the_learned_potential_A": [[2.55, 3.49, 7.26], [0.09, 1.95, 7.26], [4.45, 3.79, 7.17], [1.99, 1.64, 7.17], [2.39, 0.88, 8.52], [4.85, 4.56, 8.52], [4.11, 0.65, 8.54], [1.65, 4.79, 8.54], [2.0, 1.65, 9.9], [4.46, 3.79, 9.9], [0.0, 1.85, 10.12], [2.47, 3.58, 10.12], [2.46, 0.87, 11.67], [4.92, 4.57, 11.67], [4.45, 1.07, 11.88], [1.99, 4.37, 11.88], [2.4, 3.59, 13.22], [4.86, 1.85, 13.22], [4.1, 3.36, 13.22], [1.64, 2.08, 13.22], [1.99, 4.37, 14.56], [4.45, 1.07, 14.56], [4.92, 4.57, 14.75], [2.46, 0.87, 14.75], [2.46, 3.58, 16.34], [4.92, 1.85, 16.34], [4.45, 3.79, 16.53], [1.99, 1.65, 16.53], [2.4, 0.87, 17.87], [4.86, 4.57, 17.87], [4.1, 0.64, 17.87], [1.64, 4.79, 17.87], [1.98, 1.66, 19.21], [4.44, 3.78, 19.21], [4.91, 1.85, 19.43], [2.45, 3.58, 19.43], [2.43, 0.86, 21.0], [4.89, 4.57, 20.99], [4.43, 1.07, 21.17], [1.97, 4.37, 21.17], [2.35, 3.59, 22.55], [4.82, 1.81, 22.57], [4.08, 3.36, 22.55], [1.62, 2.06, 22.54], [1.93, 4.36, 23.88], [4.41, 1.02, 23.88], [0.02, 4.66, 23.91], [2.47, 0.88, 24.05], [2.55, 8.92, 7.26], [0.09, 7.39, 7.26], [4.45, 9.23, 7.17], [1.99, 7.08, 7.17], [2.39, 6.32, 8.52], [4.85, 10.0, 8.52], [4.11, 6.09, 8.54], [1.65, 10.23, 8.54], [2.0, 7.09, 9.9], [4.46, 9.23, 9.9], [0.0, 7.29, 10.12], [2.47, 9.02, 10.12], [2.46, 6.3, 11.67], [4.92, 10.01, 11.67], [4.45, 6.5, 11.88], [1.99, 9.81, 11.88], [2.4, 9.02, 13.22], [4.86, 7.29, 13.22], [4.1, 8.8, 13.22], [1.64, 7.51, 13.22], [1.99, 9.81, 14.56], [4.45, 6.5, 14.56], [4.92, 10.01, 14.75], [2.46, 6.3, 14.75], [2.46, 9.02, 16.34], [4.92, 7.29, 16.34], [4.45, 9.22, 16.53], [1.99, 7.09, 16.53], [2.4, 6.31, 17.87], [4.86, 10.01, 17.87], [4.1, 6.08, 17.87], [1.64, 10.23, 17.87], [1.98, 7.09, 19.21], [4.44, 9.22, 19.21], [4.91, 7.3, 19.43], [2.45, 9.02, 19.43], [2.44, 6.32, 21.01], [4.9, 10.01, 21.0], [4.44, 6.52, 21.18], [1.97, 9.79, 21.16], [2.37, 9.07, 22.57], [4.82, 7.29, 22.56], [4.09, 8.82, 22.54], [1.63, 7.52, 22.57], [1.97, 9.88, 23.87], [4.4, 6.52, 23.89], [0.03, 10.02, 24.03], [2.49, 6.22, 23.97], [0.18, 7.32, 50.41], [2.25, 7.3, 50.43], [1.22, 9.12, 48.88], [3.68, 9.12, 47.93], [1.22, 7.31, 47.04], [3.68, 7.31, 46.09], [2.64, 9.14, 44.55], [4.71, 9.11, 44.54], [1.32, 7.34, 41.47], [3.39, 7.3, 41.48], [2.36, 9.13, 39.93], [4.82, 9.12, 38.97], [2.36, 7.31, 38.08], [4.82, 7.31, 37.12], [3.78, 9.14, 35.58], [0.93, 9.11, 35.57], [2.46, 7.34, 32.5], [4.53, 7.3, 32.51], [3.5, 9.13, 30.96], [1.02, 9.13, 30.02], [3.47, 7.32, 29.11], [0.98, 7.33, 28.19], [0.07, 9.2, 26.45], [2.12, 9.1, 26.77], [0.18, 0.07, 50.41], [2.25, 0.05, 50.43], [1.22, 1.87, 48.88], [3.68, 1.87, 47.93], [1.22, 0.06, 47.04], [3.68, 0.06, 46.09], [2.64, 1.89, 44.55], [4.71, 1.86, 44.54], [1.32, 0.09, 41.47], [3.39, 0.05, 41.48], [2.36, 1.88, 39.93], [4.82, 1.87, 38.97], [2.36, 0.06, 38.08], [4.82, 0.06, 37.12], [3.78, 1.89, 35.58], [0.93, 1.86, 35.57], [2.46, 0.09, 32.5], [4.53, 0.05, 32.51], [3.5, 1.88, 30.96], [1.06, 1.88, 30.01], [3.5, 0.07, 29.11], [1.04, 0.07, 28.18], [4.86, 1.91, 26.76], [1.98, 1.78, 26.4], [0.18, 3.7, 50.41], [2.25, 3.67, 50.43], [1.22, 5.5, 48.88], [3.68, 5.5, 47.93], [1.22, 3.68, 47.04], [3.68, 3.69, 46.09], [2.64, 5.51, 44.55], [4.71, 5.48, 44.54], [1.32, 3.71, 41.47], [3.39, 3.67, 41.48], [2.36, 5.5, 39.93], [4.82, 5.5, 38.97], [2.36, 3.69, 38.08], [4.82, 3.69, 37.12], [3.78, 5.51, 35.58], [0.93, 5.48, 35.57], [2.46, 3.71, 32.5], [4.53, 3.67, 32.51], [3.5, 5.5, 30.96], [1.05, 5.49, 29.99], [3.54, 3.68, 29.09], [1.11, 3.67, 28.17], [0.02, 5.36, 26.64], [2.06, 5.67, 26.6]], "relaxed_positions_A": [[2.55, 3.49, 7.26], [0.09, 1.95, 7.26], [4.45, 3.79, 7.17], [1.99, 1.64, 7.17], [2.39, 0.88, 8.52], [4.85, 4.56, 8.52], [4.11, 0.65, 8.54], [1.65, 4.79, 8.54], [2.0, 1.65, 9.9], [4.46, 3.79, 9.9], [0.0, 1.85, 10.12], [2.47, 3.58, 10.12], [2.46, 0.87, 11.67], [4.92, 4.57, 11.67], [4.45, 1.07, 11.88], [1.99, 4.37, 11.88], [2.4, 3.59, 13.22], [4.86, 1.85, 13.22], [4.1, 3.36, 13.22], [1.64, 2.08, 13.22], [1.99, 4.37, 14.56], [4.45, 1.07, 14.56], [4.92, 4.57, 14.75], [2.46, 0.87, 14.75], [2.46, 3.58, 16.34], [4.92, 1.85, 16.34], [4.45, 3.79, 16.53], [1.99, 1.65, 16.53], [2.4, 0.87, 17.87], [4.86, 4.57, 17.87], [4.1, 0.64, 17.87], [1.64, 4.79, 17.87], [1.98, 1.65, 19.22], [4.45, 3.78, 19.22], [4.92, 1.85, 19.42], [2.46, 3.58, 19.41], [2.45, 0.86, 20.99], [4.91, 4.58, 20.98], [4.44, 1.08, 21.18], [1.98, 4.36, 21.18], [2.37, 3.59, 22.56], [4.84, 1.83, 22.57], [4.08, 3.36, 22.55], [1.63, 2.06, 22.54], [1.96, 4.36, 23.9], [4.43, 1.06, 23.91], [0.05, 4.66, 23.85], [2.5, 0.84, 23.95], [2.55, 8.92, 7.26], [0.09, 7.39, 7.26], [4.45, 9.23, 7.17], [1.99, 7.08, 7.17], [2.39, 6.32, 8.52], [4.85, 10.0, 8.52], [4.11, 6.09, 8.54], [1.65, 10.23, 8.54], [2.0, 7.09, 9.9], [4.46, 9.23, 9.9], [0.0, 7.29, 10.12], [2.47, 9.02, 10.12], [2.46, 6.3, 11.67], [4.92, 10.01, 11.67], [4.45, 6.5, 11.88], [1.99, 9.81, 11.88], [2.4, 9.02, 13.22], [4.86, 7.29, 13.22], [4.1, 8.8, 13.22], [1.64, 7.51, 13.22], [1.99, 9.81, 14.56], [4.45, 6.5, 14.56], [4.92, 10.01, 14.75], [2.46, 6.3, 14.75], [2.46, 9.02, 16.34], [4.92, 7.29, 16.34], [4.45, 9.22, 16.53], [1.99, 7.09, 16.53], [2.4, 6.31, 17.87], [4.86, 10.01, 17.87], [4.1, 6.08, 17.87], [1.64, 10.23, 17.87], [1.99, 7.09, 19.22], [4.45, 9.22, 19.22], [4.92, 7.29, 19.41], [2.46, 9.02, 19.41], [2.45, 6.3, 20.98], [4.91, 10.02, 20.98], [4.45, 6.52, 21.19], [1.98, 9.8, 21.18], [2.38, 9.05, 22.56], [4.84, 7.29, 22.56], [4.09, 8.82, 22.55], [1.63, 7.52, 22.56], [1.98, 9.85, 23.89], [4.43, 6.52, 23.91], [0.04, 10.06, 23.94], [2.52, 6.22, 23.89], [0.17, 7.32, 50.48], [2.24, 7.3, 50.5], [1.22, 9.12, 48.95], [3.68, 9.12, 48.0], [1.22, 7.31, 47.11], [3.67, 7.31, 46.16], [2.63, 9.14, 44.62], [4.7, 9.11, 44.61], [1.32, 7.34, 41.54], [3.39, 7.29, 41.54], [2.36, 9.12, 40.0], [4.82, 9.12, 39.04], [2.35, 7.31, 38.15], [4.81, 7.31, 37.19], [3.77, 9.14, 35.65], [0.92, 9.11, 35.64], [2.45, 7.34, 32.57], [4.52, 7.29, 32.58], [3.5, 9.12, 31.03], [1.02, 9.13, 30.08], [3.48, 7.32, 29.18], [1.0, 7.33, 28.22], [0.07, 9.16, 26.51], [2.13, 9.11, 26.79], [0.17, 0.07, 50.48], [2.24, 0.05, 50.5], [1.22, 1.87, 48.95], [3.68, 1.87, 48.0], [1.22, 0.06, 47.11], [3.67, 0.06, 46.16], [2.63, 1.89, 44.62], [4.7, 1.86, 44.61], [1.32, 0.09, 41.54], [3.39, 0.04, 41.54], [2.36, 1.87, 40.0], [4.82, 1.87, 39.04], [2.35, 0.06, 38.15], [4.81, 0.06, 37.19], [3.77, 1.89, 35.65], [0.92, 1.86, 35.64], [2.45, 0.09, 32.57], [4.52, 0.04, 32.58], [3.5, 1.87, 31.03], [1.05, 1.87, 30.07], [3.49, 0.06, 29.17], [1.03, 0.06, 28.2], [4.84, 1.9, 26.79], [1.98, 1.82, 26.48], [0.17, 3.7, 50.48], [2.24, 3.67, 50.5], [1.22, 5.5, 48.95], [3.68, 5.5, 48.0], [1.22, 3.68, 47.11], [3.67, 3.68, 46.16], [2.63, 5.51, 44.62], [4.7, 5.48, 44.61], [1.32, 3.71, 41.54], [3.39, 3.67, 41.54], [2.36, 5.5, 40.0], [4.82, 5.5, 39.04], [2.35, 3.69, 38.15], [4.81, 3.68, 37.19], [3.77, 5.51, 35.65], [0.92, 5.48, 35.64], [2.45, 3.71, 32.57], [4.52, 3.67, 32.58], [3.5, 5.5, 31.03], [1.04, 5.5, 30.07], [3.52, 3.68, 29.17], [1.08, 3.67, 28.21], [-0.0, 5.41, 26.7], [2.07, 5.6, 26.68]], "largest_force_eV_per_A": 0.017}, "run_times": ["structure search with the learned potential PET-MAD and D3 (168 atoms): 416 s on 16 vCPUs (AMD EPYC).", "r²SCAN+rVV10 potentials and edges of a bulk crystal in our DFT code, 2 runs (8 to 12 atoms): 5 to 7 s each on 16 vCPUs (AMD EPYC, Intel Xeon).", "HSE06 band edges of a bulk crystal in our DFT code, 2 runs (8 to 12 atoms): 9 to 13 s each on 16 vCPUs (AMD EPYC, Intel Xeon).", "r²SCAN+rVV10 relaxation of a slab in our DFT code, 3 runs (72 to 168 atoms): 55 to 518 s each on 16 vCPUs (AMD EPYC, Intel Xeon).", "r²SCAN+rVV10 single point of a slab in our DFT code, 3 runs (72 to 168 atoms): 34 to 201 s each on 16 vCPUs (AMD EPYC)."]}